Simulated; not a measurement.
{"property": "how strain changes a point defect's energies", "host": "α-Al2O3", "formula": "Al2O3", "defect": "Tc on a site of Al", "symbol": "Tc_Al", "method": "Plane-wave PAW DFT, in a supercell of 190 sites with one k-point away from Γ, Gaussian smearing of 0.01 eV and no symmetry, at 0 K and without vibrations, dispersion or spin–orbit coupling. Each charge starts from its own lowest site, structure and spin, which a search of many sites, rebonded shapes and random moves had found in r²SCAN and HSE06, without strain. HSE06 relaxed the atoms to 0.005 eV/Å without strain, and to 0.01 at each strain of the series. DD-r²SCAN and r²SCAN each moved the atoms again, without strain. Each method has its own lattice and elastic constants, and its cutoff's middle is 510 eV in HSE06, 570 eV in DD-r²SCAN and 570 eV in r²SCAN. DD-r²SCAN is a dielectric-dependent global hybrid on r²SCAN, whose 32.2% of exact exchange is the inverse of r²SCAN's optical permittivity. G₀W₀ gives only the slope of the host's gap, on r²SCAN's orbitals and lattice and among 4×4×4 k-points. Each relaxed cell was searched for lower electronic states, with an open shell's net spin held. A strained one starts from the unstrained structure and magnetic order, so another form may come lower under strain. Dipoles come from the stress less the perfect supercell's, averaged over the defect's own symmetry. Charged formation energies have Kumagai and Oba's correction, with r²SCAN's static permittivity and its slope in the strain. Their dipoles take the band edge's own slope, in place of the program's estimated offset.", "known_error": "Against measurements, and as a share of their mean size, HSE06 missed the volumes of 12 dopants in Si, Ge, GaAs and diamond by 20% on average, the pressure shifts of 16 levels in Si, Ge, GaAs and InP by 19%, and the traceless dipoles of 6 defects in Si and diamond by 26%, with every clear sign right. Most of those levels' shifts are largely the band's own. No other host was checked, and so no oxide or nitride.", "definitions": "Strain and stress are positive in tension. The conventional cell's a lies along x and its b in the plane of x and y, and tensors are listed as xx, yy, zz, yz, xz and xy. The elastic dipole is minus the formation energy's slope in the strain, with the atoms' chemical potentials fixed. The relaxation volume is that energy's slope in the pressure, where 1 Å³ is 6.24 meV/GPa. It's the crystal's change of volume at a fixed number of sites. An atom's listed neighbours are only its nearest, and may leave out bonds that are over about a tenth longer. A charged defect's values depend on where its electrons go, and have the Fermi level tied to the valence band's top unless they name the conduction band. Where a strain splits either edge, dipoles and slopes take its mean, while the series takes the highest valence state and the lowest conduction one. Under biaxial strain the crystal is a film on the named plane with a free face, and under uniaxial stress a bar along the named direction with free sides, both by linear elasticity. Slopes are for the printed orientation under each equivalent plane or direction. The series takes at each sign the one that lowers the energy most, as if the defect could turn. Each charge is oriented and turned by itself, so the difference of two charges' printed slopes needn't be a level's. The values hold only for the printed form and its copies under the host's symmetry. Any form on an unlike site or along an unlike bond wasn't strained, though it can lie close in energy and have slopes of the other sign.", "notes": ["By the search it can also take the charge -2, +2 and +3, at which it wasn't strained.", "All the methods share a supercell and k-point that needn't have the host's symmetry. Where an unpaired electron has nearly equal orbitals to choose from, that can pick one or turn the dipole."], "host_crystal": {"space_group": "R-3c", "a_b_c_Å": {"HSE06": [4.753, 4.753, 12.98], "DD-r²SCAN": [4.719, 4.719, 12.89], "r²SCAN": [4.759, 4.759, 12.996]}, "volume_per_atom_Å3": {"HSE06": 8.46, "DD-r²SCAN": 8.29, "r²SCAN": 8.5}, "bulk_modulus_GPa": {"HSE06": 258, "DD-r²SCAN": 277, "r²SCAN": 255}, "elastic_constants_in_HSE06_GPa": {"C11": 500, "C12": 166, "C13": 121, "C14": 21, "C24": -21, "C33": 503, "C44": 150, "C56": 21, "C66": 167}, "band_gap_eV": {"HSE06": 8.17, "DD-r²SCAN": 10.51, "r²SCAN": 7.15}, "gap_under_pressure_meV_per_GPa": {"HSE06": 51.3, "DD-r²SCAN": 50.2, "r²SCAN": 49.6, "G₀W₀": 56.8}, "dipole_to_add_per_unit_charge_for_the_conduction_band_in_HSE06_eV": [17.6, 17.6, 5.3, 0.0, 0.0, 0.0]}, "states": [{"charge": 1, "net_spin_μB": 3, "structure_in_HSE06": {"point_group_within_0.04_Å": "3", "in_words": "One Tc has 6 O at 1.95 to 2.00 Å and 1 Al at 2.72 Å, and lies on a site of Al, which in the perfect crystal has 6 neighbours at a mean 1.91 Å. The largest moments, in μB, are 2.32 on Tc, 0.10 on O, 0.10 on O and 0.10 on O.", "nearest_atoms_Å": ["Tc 0.00 0.00 0.00", "O -0.78 1.55 0.91", "O -0.95 -1.45 0.91", "O 1.73 -0.10 0.91", "O 0.78 -1.28 -1.32", "O -1.50 -0.03 -1.32", "O 0.72 1.31 -1.32", "Al 0.00 0.00 -2.72"]}, "Bader_charges_and_volumes_in_HSE06": "Tc +2.19 e and 9.8 Å³; the perfect host's Al +2.59 e and 3.1 Å³; the perfect host's O -1.72 e and 12.0 Å³", "elastic_dipole_eV": {"HSE06": [8.6, 8.6, 15.9, 0.0, 0.0, 0.0], "DD-r²SCAN": [9.5, 9.5, 16.9, 0.0, 0.0, 0.0], "r²SCAN": [9.1, 9.1, 16.4, 0.0, 0.0, 0.0]}, "relaxation_volume_Å3": {"HSE06": 6.9, "DD-r²SCAN": 7.0, "r²SCAN": 7.3}, "relaxation_volume_with_the_Fermi_level_at_the_conduction_band_Å3": {"HSE06": 15.2, "DD-r²SCAN": 15.1, "r²SCAN": 15.3}, "slopes_of_the_formation_energy": {"meV_per_%_of_biaxial_strain": {"(0 0 1)": {"HSE06": -95, "DD-r²SCAN": -109, "r²SCAN": -105}}, "meV_per_%_of_strain_under_uniaxial_stress": {"[1 0 0], [0 1 0], [1 1 0]": {"HSE06": -33, "DD-r²SCAN": -39, "r²SCAN": -37}}}}, {"charge": 0, "net_spin_μB": 2, "structure_in_HSE06": {"point_group_within_0.04_Å": "1", "in_words": "One Tc has 6 O at 1.98 to 2.06 Å and 4 Al at 2.68 to 2.83 Å, and lies on a site of Al, which in the perfect crystal has 6 neighbours at a mean 1.91 Å. The largest moments, in μB, are 1.60 on Tc.", "nearest_atoms_Å": ["Tc 0.00 0.00 0.00", "O -0.76 1.58 0.92", "O -0.98 -1.51 0.93", "O 0.79 -1.30 -1.34", "O 1.81 -0.13 0.93", "O -1.51 -0.04 -1.38", "O 0.77 1.33 -1.37", "Al 0.02 0.01 -2.68", "Al -2.38 -1.40 -0.44", "Al 0.02 2.78 -0.45", "Al 2.43 -1.39 -0.43"]}, "Bader_charges_and_volumes_in_HSE06": "Tc +1.74 e and 11.0 Å³", "elastic_dipole_eV": {"HSE06": [12.7, 12.0, 11.8, -1.0, 0.0, 0.6], "DD-r²SCAN": [14.1, 13.3, 12.9, -1.1, 0.0, 0.7], "r²SCAN": [13.2, 12.2, 12.1, -0.9, -0.1, 0.4]}, "relaxation_volume_Å3": {"HSE06": 7.6, "DD-r²SCAN": 7.8, "r²SCAN": 7.8}, "slopes_of_the_formation_energy": {"meV_per_%_of_biaxial_strain": {"(0 0 1)": {"HSE06": -190, "DD-r²SCAN": -212, "r²SCAN": -197}}, "meV_per_%_of_strain_under_uniaxial_stress": {"[1 0 0]": {"HSE06": -73, "DD-r²SCAN": -82, "r²SCAN": -78}, "[0 1 0]": {"HSE06": -56, "DD-r²SCAN": -63, "r²SCAN": -60}, "[1 1 0]": {"HSE06": -70, "DD-r²SCAN": -79, "r²SCAN": -70}}}}, {"charge": -1, "net_spin_μB": 1, "structure_in_HSE06": {"point_group_within_0.04_Å": "3", "in_words": "One Tc has 6 O at 2.07 to 2.10 Å and 4 Al at 2.64 to 2.76 Å, and lies on a site of Al, which in the perfect crystal has 6 neighbours at a mean 1.91 Å. The largest moments, in μB, are 0.80 on Tc.", "nearest_atoms_Å": ["Tc 0.00 0.00 0.00", "O 0.81 1.66 0.94", "O -1.84 -0.13 0.94", "O 1.03 -1.53 0.94", "O -0.79 -1.33 -1.41", "O 1.55 -0.02 -1.41", "O -0.76 1.35 -1.41", "Al 0.00 0.00 -2.64", "Al 2.35 -1.36 -0.44", "Al 0.00 2.72 -0.44", "Al -2.36 -1.36 -0.44"]}, "Bader_charges_and_volumes_in_HSE06": "Tc +1.22 e and 12.5 Å³", "elastic_dipole_eV": {"HSE06": [17.9, 17.9, 10.0, 0.0, 0.0, 0.0], "DD-r²SCAN": [19.8, 19.8, 11.0, 0.0, 0.0, 0.0], "r²SCAN": [18.3, 18.3, 9.8, 0.0, 0.0, 0.0]}, "relaxation_volume_Å3": {"HSE06": 9.4, "DD-r²SCAN": 9.7, "r²SCAN": 9.6}, "relaxation_volume_with_the_Fermi_level_at_the_conduction_band_Å3": {"HSE06": 1.2, "DD-r²SCAN": 1.6, "r²SCAN": 1.6}, "slopes_of_the_formation_energy": {"meV_per_%_of_biaxial_strain": {"(0 0 1)": {"HSE06": -311, "DD-r²SCAN": -343, "r²SCAN": -320}}, "meV_per_%_of_strain_under_uniaxial_stress": {"[1 0 0], [0 1 0], [1 1 0]": {"HSE06": -109, "DD-r²SCAN": -121, "r²SCAN": -113}}}}], "levels": [{"transition": "(+1/0)", "above_the_valence_band_eV": {"HSE06": 3.97, "DD-r²SCAN": 5.04, "r²SCAN": 3.4}, "growth_of_its_distance_from_the_valence_band_meV_per_GPa": {"HSE06": 4, "DD-r²SCAN": 5, "r²SCAN": 3}, "growth_of_its_distance_from_the_conduction_band_meV_per_GPa": {"HSE06": 47, "DD-r²SCAN": 46, "r²SCAN": 46}}, {"transition": "(0/-1)", "above_the_valence_band_eV": {"HSE06": 5.47, "DD-r²SCAN": 6.63, "r²SCAN": 4.78}, "growth_of_its_distance_from_the_valence_band_meV_per_GPa": {"HSE06": 11, "DD-r²SCAN": 12, "r²SCAN": 11}, "growth_of_its_distance_from_the_conduction_band_meV_per_GPa": {"HSE06": 40, "DD-r²SCAN": 38, "r²SCAN": 39}}], "agreement_of_the_methods": "Each of the defect's volumes and slopes has 3 methods. Of the 17 that aren't close to zero, they agree on every sign, and their range is a median 10% of the largest size. They agree on the order of the charges' volumes.", "series_in_HSE06": {"hydrostatic_pressure": {"volume_change_%": [-1.5, 0.0, 1.5], "pressure_GPa": [3.99, 0.0, -3.74], "band_gap_eV": [8.369, 8.17, 7.973], "charge_+1": {"change_in_formation_energy_meV": [172, 0, -164], "the_same_at_the_conduction_band_meV": [371, 0, -361], "mean_distance_from_Tc_to_its_6_nearest_O_Å": [1.971, 1.978, 1.985]}, "charge_0": {"change_in_formation_energy_meV": [186, 0, -179], "mean_distance_from_Tc_to_its_6_nearest_O_Å": [2.022, 2.03, 2.038]}, "charge_-1": {"change_in_formation_energy_meV": [230, 0, -223], "mean_distance_from_Tc_to_its_6_nearest_O_Å": [2.075, 2.084, 2.094]}, "(+1/0)_above_the_valence_band_eV": [3.981, 3.967, 3.952], "(0/-1)_above_the_valence_band_eV": [5.516, 5.472, 5.428]}, "biaxial_strain_on_(0 0 1)": {"strain_%": [-2.0, -1.0, 0.0, 1.0, 2.0], "stress_GPa": [-13.01, -6.29, 0.0, 5.88, 11.37], "volume_change_per_unit_strain": 1.52, "band_gap_eV": [8.594, 8.408, 8.17, 7.843, 7.519], "rise_of_the_valence_top_beyond_its_mean_slope_meV": [222, 88, 0, -2, -6], "charge_+1": {"change_in_formation_energy_meV": [417, 184, 0, -94, -188], "the_same_at_the_conduction_band_meV": [841, 422, 0, -421, -839], "mean_distance_from_Tc_to_its_6_nearest_O_Å": [1.963, 1.97, 1.978, 1.985, 1.993]}, "charge_0": {"change_in_formation_energy_meV": [377, 190, 0, -190, -381], "mean_distance_from_Tc_to_its_6_nearest_O_Å": [2.012, 2.021, 2.03, 2.039, 2.047]}, "charge_-1": {"change_in_formation_energy_meV": [379, 218, 0, -312, -626], "mean_distance_from_Tc_to_its_6_nearest_O_Å": [2.063, 2.073, 2.084, 2.095, 2.105]}, "(+1/0)_above_the_valence_band_eV": [3.926, 3.972, 3.967, 3.87, 3.774], "(0/-1)_above_the_valence_band_eV": [5.474, 5.501, 5.472, 5.351, 5.227]}, "uniaxial_stress_along_[1 0 0]_unless_another_is_named": {"strain_%": [-1.0, 0.0, 1.0], "stress_GPa": [-4.3, 0.0, 4.23], "volume_change_per_unit_strain": 0.53, "band_gap_eV": [8.242, 8.17, 8.053], "rise_of_the_valence_top_beyond_its_mean_slope_meV": [40, 0, 0], "charge_+1": {"change_in_formation_energy_meV": [73, 0, -33], "the_same_at_the_conduction_band_meV": [145, 0, -150], "mean_distance_from_Tc_to_its_6_nearest_O_Å": [1.975, 1.978, 1.981]}, "charge_0": {"direction": ["[0 1 0]", null, "[1 0 0]"], "change_in_formation_energy_meV": [56, 0, -74], "mean_distance_from_Tc_to_its_6_nearest_O_Å": [2.027, 2.03, 2.033]}, "charge_-1": {"change_in_formation_energy_meV": [66, 0, -111], "mean_distance_from_Tc_to_its_6_nearest_O_Å": [2.08, 2.084, 2.088]}, "(+1/0)_above_the_valence_band_eV": [3.949, 3.967, 3.925], "(0/-1)_above_the_valence_band_eV": [5.483, 5.472, 5.436]}}, "run_times": ["HSE06 relaxation and search for lower states of the perfect supercell, in the DFT code (190 atoms): 35 s on one H200.", "HSE06 relaxation and search for lower states, in the DFT code, 3 runs (190 atoms): 27 to 70 s each on one H100.", "HSE06 relaxations and searches for lower states under strain of the perfect supercell, in the DFT code (190 atoms): 43 s on one H100.", "HSE06 relaxations and searches for lower states under strain of the perfect supercell, in the DFT code, 3 runs (190 atoms): 38 to 74 s each on one H200.", "HSE06 relaxations and searches for lower states under strain, in the DFT code, 3 runs (190 atoms): 149 to 426 s each on one H100.", "DD-r²SCAN relaxation and search for lower states of the perfect supercell, in the DFT code (190 atoms): 36 s on one H200.", "DD-r²SCAN relaxation and search for lower states, in the DFT code, 3 runs (190 atoms): 35 to 101 s each on one H100.", "r²SCAN relaxation and search for lower states of the perfect supercell, in the DFT code (190 atoms): 118 s on 8 vCPUs (AMD EPYC).", "r²SCAN relaxation and search for lower states, in the DFT code, 3 runs (190 atoms): 325 to 1,060 s each on 8 vCPUs (AMD EPYC 9755)."]}